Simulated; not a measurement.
{"formula": "CaV2Al20", "space_group": "Fd-3m", "property": "Bader charges", "method": {"name": "r²SCAN, with Bader's analysis of the density", "program": "our DFT code", "known_error": "In our tests on over 100 crystals, our DFT code's and VASP's mean charges of an element differed by 0.01 e in the median, and by about 0.3 e at most, in perchlorates, where our DFT code's match a calculation with all the electrons."}, "notes": ["Sites are numbered by element in the order of the structure's list, and are given only where an element's atoms differ by 0.05 e or more.", "A Bader charge is not an oxidation state: in a salt it's usually smaller, and in an alloy it also counts how the atoms share the space.", "Our own script averages the atoms' charges, and gives any maximum of the density on a bond between two like atoms of a non-metal or metalloid to those atoms.", "Electrons between the atoms, as in an electride, count as an atom's unless the density has a maximum there."], "values": {"mean_charges_e": {"Ca": 1.25, "V": -0.36, "Al": -0.03}, "charges_of_unlike_sites_e": {"Al1": 0.02, "Al2": -0.06, "Al3": -0.02}, "mean_basin_volumes_Å3": {"Ca": 13.0, "V": 15.0, "Al": 16.6}}, "structure": {"origin_choice": 2, "cell": {"a": 14.428}, "sites": [["Ca", "8a", 0.125, 0.125, 0.125], ["V", "16d", 0.5, 0.5, 0.5], ["Al", "16c", 0, 0, 0], ["Al", "48f", 0.4862, 0.125, 0.125], ["Al", "96g", 0.059, 0.059, 0.3254]], "relaxed_in": "r²SCAN", "starting_structure": "a guess, made by putting other elements into another crystal's structure, and relaxing or resizing it with learned potentials"}, "ground_state": {"method": "r²SCAN", "program": "our DFT code", "energy_above_hull_meV_per_atom": 0, "magnetic_order": "none"}, "run_times": {"this_property": ["Our DFT code, r²SCAN single point with Bader charges (46 atoms, 5×5×5 k-mesh): 79 s on 16 vCPUs (AMD EPYC)."]}}